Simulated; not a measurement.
{"series": "Wet etching by HF with acetic acid, with 3 further water molecules: SiF₃ bound to SiH₃ through a bridge", "what_changes": "the bridge", "about": "These values are gathered from the members' own records, and the series may have further members that aren't given here. A pair of members is compared in the methods that have both. The methods disagree on it if two put it in opposite orders, each by more than any stated margin, and it's otherwise too close to tell if one is within that margin. Signs are counted likewise. A percentage is null where the mean size is within the margin. Agreement between methods doesn't show that they're right.", "quantities": [{"quantity": "the free-energy barrier at 25 °C, in kJ/mol, as the largest rise from the separate reactants, their complex or an intermediate", "methods_and_checks": ["Each cluster is a free molecule, whose name gives the bond that breaks after a dash, or as atoms 1 and 2 of its SMILES, and one step's rate isn't a film's etch rate. The functionals' values are def2-TZVPD single points by PySCF 2.15.1, in SMD water unless another continuum is named, on B3LYP-D4's structures, which a learned potential proposed, and with B3LYP-D4's vibrations. Any CCSD(T) is Psi4 1.11's DLPNO, with MP2's correction to the basis limit and ωB97M-V's solvation. The separate reactants are the cluster alone, and the etchant with its waters, each at 1 mol/L but for water, which is pure. Every method's barrier is along the path whose top is the lowest found by ωB97M-V, though it may start from a minimum beside that path, and every method's highest free energy is on that same path, which needn't be the lowest by the other methods. These calculations missed their check against measurements. ωB97M-V's barriers are 13 kJ/mol (17%) off on average for molecules in water, and order 49 of 53 clearly different pairs rightly, but its differences are about as far off as the measured ones are large. Against films' etch rates it's 27 kJ/mol (30%) off for Si, Ge and their compounds, and 44 (54%) too low for metals' oxides. It orders only 24 of 35 clear pairs of films rightly, and wrongly makes nitride faster than silica in dilute HF, and Ge slower than Si in H₂O₂.", "The etchant's parts start together, and the cost of bringing them together from a dilute bath is left out."], "members": [{"member": "SiF₃–OSiH₃", "note": "Associative. Its zero leaves out the coming together of C₂H₄O₂ and HF from a dilute bath, whose free energy is +5 kJ/mol by ωB97M-V at 1 mol/L, from three waters round each.", "ωB97M-V": 28.0, "PBE0-D3(BJ)": 30.9, "r²SCAN-D4": 23.7, "LC-ωPBE-D3(BJ)": 30.2, "ωB97M-V in C-PCM": 38.7}, {"member": "SiF₃–NHSiH₃", "note": "Associative. Its zero leaves out the coming together of C₂H₄O₂ and HF from a dilute bath, whose free energy is +5 kJ/mol by ωB97M-V at 1 mol/L, from three waters round each.", "ωB97M-V": 42.8, "PBE0-D3(BJ)": 39.5, "r²SCAN-D4": 36.9, "LC-ωPBE-D3(BJ)": 45.0, "ωB97M-V in C-PCM": 47.1}, {"member": "SiF₃–N(SiH₃)₂", "note": "Associative. Its zero leaves out the coming together of C₂H₄O₂ and HF from a dilute bath, whose free energy is +5 kJ/mol by ωB97M-V at 1 mol/L, from three waters round each. Its record lists a doubt.", "ωB97M-V": 30.5, "PBE0-D3(BJ)": 34.1, "r²SCAN-D4": 26.4, "LC-ωPBE-D3(BJ)": 30.0, "ωB97M-V in C-PCM": 40.1}], "agreement": {"margin": 4.0, "all methods": {"on_each_member's_sign": {"agree": 3, "disagree": 0}, "on_each_pair's_order": {"agree": 2, "disagree": 0, "too_close_to_tell": 1}}, "PBE0-D3(BJ) against ωB97M-V": {"on_each_member's_sign": {"agree": 3, "disagree": 0}, "on_each_pair's_order": {"agree": 2, "disagree": 0, "too_close_to_tell": 1}, "mean_difference": 1.07, "mean_absolute_difference_as_percent_of_the_mean_size": 9.7, "mean_absolute_difference_in_changes_between_members_as_percent_of_their_mean_size": 46.6}, "r²SCAN-D4 against ωB97M-V": {"on_each_member's_sign": {"agree": 3, "disagree": 0}, "on_each_pair's_order": {"agree": 2, "disagree": 0, "too_close_to_tell": 1}, "mean_difference": -4.77, "mean_absolute_difference_as_percent_of_the_mean_size": 14.1, "mean_absolute_difference_in_changes_between_members_as_percent_of_their_mean_size": 12.2}, "LC-ωPBE-D3(BJ) against ωB97M-V": {"on_each_member's_sign": {"agree": 3, "disagree": 0}, "on_each_pair's_order": {"agree": 2, "disagree": 0, "too_close_to_tell": 1}, "mean_difference": 1.3, "mean_absolute_difference_as_percent_of_the_mean_size": 4.8, "mean_absolute_difference_in_changes_between_members_as_percent_of_their_mean_size": 18.2}, "ωB97M-V in C-PCM against ωB97M-V": {"on_each_member's_sign": {"agree": 3, "disagree": 0}, "on_each_pair's_order": {"agree": 2, "disagree": 0, "too_close_to_tell": 1}, "mean_difference": 8.2, "mean_absolute_difference_as_percent_of_the_mean_size": 24.3, "mean_absolute_difference_in_changes_between_members_as_percent_of_their_mean_size": 43.2}}}, {"quantity": "the path's highest free energy above the separate reactants at 25 °C, in kJ/mol", "methods_and_checks": ["Each cluster is a free molecule, whose name gives the bond that breaks after a dash, or as atoms 1 and 2 of its SMILES, and one step's rate isn't a film's etch rate. The functionals' values are def2-TZVPD single points by PySCF 2.15.1, in SMD water unless another continuum is named, on B3LYP-D4's structures, which a learned potential proposed, and with B3LYP-D4's vibrations. Any CCSD(T) is Psi4 1.11's DLPNO, with MP2's correction to the basis limit and ωB97M-V's solvation. The separate reactants are the cluster alone, and the etchant with its waters, each at 1 mol/L but for water, which is pure. Every method's barrier is along the path whose top is the lowest found by ωB97M-V, though it may start from a minimum beside that path, and every method's highest free energy is on that same path, which needn't be the lowest by the other methods. These calculations missed their check against measurements. ωB97M-V's barriers are 13 kJ/mol (17%) off on average for molecules in water, and order 49 of 53 clearly different pairs rightly, but its differences are about as far off as the measured ones are large. Against films' etch rates it's 27 kJ/mol (30%) off for Si, Ge and their compounds, and 44 (54%) too low for metals' oxides. It orders only 24 of 35 clear pairs of films rightly, and wrongly makes nitride faster than silica in dilute HF, and Ge slower than Si in H₂O₂.", "The etchant's parts start together, and the cost of bringing them together from a dilute bath is left out."], "members": [{"member": "SiF₃–OSiH₃", "ωB97M-V": 24.9, "PBE0-D3(BJ)": 30.9, "r²SCAN-D4": 21.0, "LC-ωPBE-D3(BJ)": 27.5, "ωB97M-V in C-PCM": 38.7}, {"member": "SiF₃–NHSiH₃", "ωB97M-V": 30.8, "PBE0-D3(BJ)": 34.3, "r²SCAN-D4": 25.4, "LC-ωPBE-D3(BJ)": 33.0, "ωB97M-V in C-PCM": 47.1}, {"member": "SiF₃–N(SiH₃)₂", "ωB97M-V": 27.7, "PBE0-D3(BJ)": 34.1, "r²SCAN-D4": 26.4, "LC-ωPBE-D3(BJ)": 30.0, "ωB97M-V in C-PCM": 40.1}], "agreement": {"margin": 4.0, "all methods": {"on_each_member's_sign": {"agree": 3, "disagree": 0}, "on_each_pair's_order": {"agree": 0, "disagree": 0, "too_close_to_tell": 3}}, "PBE0-D3(BJ) against ωB97M-V": {"on_each_member's_sign": {"agree": 3, "disagree": 0}, "on_each_pair's_order": {"agree": 0, "disagree": 0, "too_close_to_tell": 3}, "mean_difference": 5.3, "mean_absolute_difference_as_percent_of_the_mean_size": 19.1, "mean_absolute_difference_in_changes_between_members_as_percent_of_their_mean_size": null}, "r²SCAN-D4 against ωB97M-V": {"on_each_member's_sign": {"agree": 3, "disagree": 0}, "on_each_pair's_order": {"agree": 1, "disagree": 0, "too_close_to_tell": 2}, "mean_difference": -3.53, "mean_absolute_difference_as_percent_of_the_mean_size": 12.7, "mean_absolute_difference_in_changes_between_members_as_percent_of_their_mean_size": null}, "LC-ωPBE-D3(BJ) against ωB97M-V": {"on_each_member's_sign": {"agree": 3, "disagree": 0}, "on_each_pair's_order": {"agree": 1, "disagree": 0, "too_close_to_tell": 2}, "mean_difference": 2.37, "mean_absolute_difference_as_percent_of_the_mean_size": 8.5, "mean_absolute_difference_in_changes_between_members_as_percent_of_their_mean_size": null}, "ωB97M-V in C-PCM against ωB97M-V": {"on_each_member's_sign": {"agree": 3, "disagree": 0}, "on_each_pair's_order": {"agree": 1, "disagree": 0, "too_close_to_tell": 2}, "mean_difference": 14.2, "mean_absolute_difference_as_percent_of_the_mean_size": 51.0, "mean_absolute_difference_in_changes_between_members_as_percent_of_their_mean_size": null}}}]}